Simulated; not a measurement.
{"material": "R-3m Sb(0001) on F-43m GaP(110)", "family": "metals on semiconductors and insulators", "design": {"substrate": "GaP", "film": "Sb", "fit": 1}, "method": "One abrupt interface between two stoichiometric slabs in vacuum, at 0 K, with the film strained to the substrate. Indices are on the axes of each space group's standard setting. Each crystal was relaxed beforehand in r²SCAN+rVV10 in VASP. The learned potential PET-MAD ranked its faces and endings, and with D3 chose the arrangement, and but for magnetic metals and some other magnets set the film's thinning and inner displacements and each slab's far face, which DFT holds as they are. r²SCAN+rVV10 in our DFT code (PAW, 480 eV, dipole correction) relaxed up to 6 Å on each side of the interface, and the same atoms of each slab alone, for up to three pairs of endings. The values are those of the pair with the highest work of separation less the cost of its two cuts, which is the potential's less what the bare slabs gain in DFT. Band edges are those of the unstrained bulk crystals in HSE06, plus any spin–orbit shift from r²SCAN in VASP, lined up by the atoms' potentials in each slab's middle, and followed to the interface along any field there.", "check_against_measurements": {"summary": "The barriers were compared with published measurements on 249 pairs, whatever face was measured and with a pair's two barriers related by its measured gap, and were 0.45 eV off for electrons and 0.53 for holes (root mean square), with the largest misses on wide gaps. Their differences between two substrates under one metal beat predicting none, though for electrons only narrowly without the gaps of over 5 eV, but those between two metals on one substrate didn't: they were 0.44 eV off against 0.38, though 70% of those measured at 0.2 eV or more had the right sign. The works were compared with those of 62 pairs, mostly from liquid drops on ceramics or glass and then raised by 28% (the median by which the solid metals' calculated surface energies exceed their liquids' measured surface tensions), and were 0.76 J/m² too high on average, most of all on nitrides, SiC and diamond, and their differences were worse than predicting none (1.04 against 0.54 J/m²). The dipole is unchecked. Where two metals' barriers were calculated to differ by 0.65 eV or more, the measured difference was typically a third of that, so a ranking of metals is the calculation's, and may not hold in real contacts. The 25 electron barriers that were calculated at 0.6 eV or less, with 1.5 eV or more for holes, were 0.5 eV too low on average. About a fifth of the library was added after this comparison: most of its magnets, ordered alloys and semimetals, every crystal of over 24 atoms, and those with Pr, Nd or a noble gas. Eleven electron barriers with those metals, seven of them Cr's, were then 0.77 eV off, or 0.43 without Cr on BN, which was 2.2 eV too low. Three more were stopped unfinished.", "properties": {"electron barrier": {"bar": "missed, with an error in a change of substrate of 0.63 eV, against a bar of 0.40 and 1.31 for predicting no change", "least_change_taken_as_resolved": "0.65 eV"}, "hole barrier": {"bar": "missed, with an error in a change of substrate of 0.80 eV, against a bar of 0.40 and 1.71 for predicting no change", "least_change_taken_as_resolved": "0.8 eV"}}, "failed": {"a barrier's change between two metals on one substrate": "an error of 0.44 eV, against a bar of 0.40 and 0.38 for predicting no change", "work of separation": "an error in a change of 1.04 J/m², against a bar of 0.45 and 0.54 for predicting no change"}}, "known_limit": "Against measurements of liquid metals on crystals with a gap, this method's works of separation did worse than predicting no change. They are those of ideal, clean faces, and can be many times the measured ones, above all on diamond, SiC and nitrides. Our DFT code often warns that a k-mesh, which is shifted off Γ, lacks the crystal's symmetry. For 107 bulk crystals with that warning, the HSE06 gaps were within 0.1 eV of VASP's. Its effect on the slabs is untested.", "warnings": ["Nothing tests how far the two crystals would react in time, or whether this interface could be grown. Other faces, endings or oxygen contents can give very different values."], "caution": "Some of these results are doubtful; see the notes after them.", "substrate": {"formula": "GaP", "space_group": "F-43m", "lattice_lengths_A": [5.434, 5.434, 5.434], "face": "(110)", "cells_in_the_ending": 1, "outer_planes_before_relaxing": "GaP, GaP at 1.9 Å", "on_the_relaxed_bare_face": "each element's outermost atom lies at a depth of 0.0 Å for P and 0.6 Å for Ga", "hse06_gap_eV": 2.21, "r2scan_rvv10_gap_without_spin_orbit_coupling_eV": 1.79, "spin_orbit_coupling_included": true, "bare_ionisation_energy_eV": 5.75, "bare_electron_affinity_eV": 3.53}, "film": {"formula": "Sb", "space_group": "R-3m", "lattice_lengths_A": [4.33, 4.33, 11.337], "face": "(0001)", "cells_in_the_ending": 1, "outer_planes_before_relaxing": "Sb, Sb at 1.5 Å", "note": "The lattice lengths are the unstrained crystal's, and the bare levels the strained film's.", "bare_work_function_eV": 4.43}, "fit": "5 cells of Sb(0001) on 4 of GaP(110), with [10-10] along [1-10], in 83.5 Å² and 120 atoms; the film is strained by +2.5% and +0.4% in the plane and −2.0% along its normal", "values": {"electron_barrier_eV": 1.25, "hole_barrier_eV": 0.96, "work_of_separation_J_per_m2": 0.42, "shortest_distance_across_A": 2.85, "interface_dipole_eV": -0.35}, "standard_errors": {}, "definitions": {"electron_barrier_eV": "The substrate's conduction edge less the Fermi level.", "hole_barrier_eV": "The Fermi level less the substrate's valence edge.", "work_of_separation_J_per_m2": "The energy to part the interface into two relaxed slabs, with the film still strained.", "shortest_distance_across_A": "The shortest distance between an atom of the substrate and one of the film.", "interface_dipole_eV": "How far joining raises the film's levels against the substrate's, from where a common vacuum level puts them."}, "search": ["the learned potential PET-MAD, with D3's dispersion, relaxed 32 placings, and has a work of separation of 0.46 J/m² for this one", "GaP ends, before relaxing and in one cell of its face, in GaP, GaP at 1.9 Å", "Sb ends, before relaxing and in one cell of its face, in Sb, Sb at 1.5 Å"], "other_endings": [], "bonding": "shortest distance across 2.85 Å (Sb–Ga, the film's atom first); contacts within 1.17 times their covalent radii and 0.7 Å of both atoms' shortest: Sb–Ga 2.4 per nm² at 2.85–2.90 Å", "structure": {"cell_A": [[-7.685, 0.0, 0.0], [-3.843, -10.869, 0.0], [0.0, 0.0, 46.08]], "symbols": "Ga P Ga P Ga P Ga P Ga P Ga P Ga P Ga P Ga P Ga P Ga P Ga P Ga P Ga P Ga P Ga P Ga P Ga P Ga P Ga P Ga P Ga P Ga P Ga P Ga P Ga P Ga P Ga P Ga P Ga P Ga P Ga P Ga P Ga P Ga P Ga P Ga P Ga P Ga P Ga P Sb Sb Sb Sb Sb Sb Sb Sb Sb Sb Sb Sb Sb Sb Sb Sb Sb Sb Sb Sb Sb Sb Sb Sb Sb Sb Sb Sb Sb Sb Sb Sb Sb Sb Sb Sb Sb Sb Sb Sb", "substrate_atoms": 80, "positions_from_the_learned_potential_A": [[-5.77, -3.1, 7.29], [-7.69, -4.23, 6.69], [-7.69, -5.43, 8.74], [-5.77, -1.36, 8.83], [-5.76, -2.73, 10.76], [-7.69, -4.1, 10.72], [-7.69, -5.43, 12.66], [-5.76, -1.36, 12.66], [-5.76, -2.72, 14.58], [-7.69, -4.08, 14.58], [-7.69, -5.43, 16.5], [-5.76, -1.36, 16.5], [-5.76, -2.72, 18.42], [-7.69, -4.08, 18.42], [-7.68, -5.46, 20.29], [-5.76, -1.35, 20.33], [-5.78, -2.71, 22.26], [-7.69, -4.06, 22.19], [-7.68, -5.74, 23.73], [-5.82, -1.55, 24.29], [-1.93, -3.1, 7.29], [-3.85, -4.23, 6.69], [-3.84, -5.43, 8.74], [-1.92, -1.36, 8.83], [-1.92, -2.73, 10.76], [-3.84, -4.1, 10.72], [-3.84, -5.43, 12.66], [-1.92, -1.36, 12.66], [-1.92, -2.72, 14.58], [-3.84, -4.08, 14.58], [-3.84, -5.43, 16.5], [-1.92, -1.36, 16.5], [-1.92, -2.72, 18.42], [-3.84, -4.08, 18.42], [-3.84, -5.43, 20.35], [-1.92, -1.36, 20.34], [-1.92, -2.7, 22.29], [-3.85, -4.05, 22.27], [-3.86, -5.61, 24.02], [-1.88, -1.48, 24.29], [-5.77, -8.53, 7.29], [-7.69, -9.67, 6.69], [-7.69, -10.87, 8.74], [-5.77, -6.79, 8.83], [-5.76, -8.17, 10.76], [-7.69, -9.53, 10.72], [-3.84, 0.0, 12.66], [-5.76, -6.79, 12.66], [-5.76, -8.15, 14.58], [-7.69, -9.51, 14.58], [-3.84, 0.0, 16.5], [-5.76, -6.79, 16.5], [-5.76, -8.15, 18.42], [-7.69, -9.51, 18.42], [-7.68, -10.86, 20.35], [-5.76, -6.81, 20.36], [-5.77, -8.16, 22.31], [-7.69, -9.53, 22.3], [-3.87, -0.31, 23.99], [-5.78, -6.92, 24.33], [-9.61, -8.53, 7.29], [-3.85, -9.67, 6.69], [-3.84, -10.87, 8.74], [-9.61, -6.79, 8.83], [-9.61, -8.17, 10.76], [-3.84, -9.53, 10.72], [0.0, 0.0, 12.66], [-9.61, -6.79, 12.66], [-9.61, -8.15, 14.58], [-3.84, -9.51, 14.58], [0.0, 0.0, 16.5], [-9.61, -6.79, 16.5], [-9.61, -8.15, 18.42], [-3.84, -9.51, 18.42], [-7.69, -0.01, 20.32], [-9.61, -6.8, 20.33], [-9.6, -8.15, 22.27], [-3.84, -9.49, 22.24], [-7.67, -0.18, 23.94], [-9.6, -6.9, 24.27], [-6.46, -0.58, 39.39], [-7.75, -2.75, 37.92], [-1.38, -0.58, 35.62], [-2.67, -2.75, 34.16], [-7.79, -2.75, 31.95], [-1.4, -0.57, 30.48], [-6.63, -0.6, 28.18], [-7.87, -2.79, 26.62], [-2.61, -2.75, 39.39], [-3.91, -4.92, 37.92], [-5.22, -2.76, 35.62], [-6.51, -4.93, 34.16], [-3.95, -4.93, 31.95], [-5.25, -2.77, 30.48], [-2.66, -2.72, 28.19], [-3.98, -4.88, 26.78], [-2.61, -7.1, 39.39], [-3.91, -9.27, 37.92], [-5.22, -7.1, 35.62], [-6.51, -9.27, 34.16], [-3.95, -9.27, 31.95], [-5.24, -7.08, 30.48], [-2.74, -7.13, 28.17], [-4.01, -9.34, 26.63], [-6.46, -4.93, 39.39], [-7.75, -7.1, 37.92], [-9.06, -4.93, 35.62], [-2.67, -7.1, 34.16], [-7.79, -7.1, 31.95], [-9.1, -4.93, 30.46], [-6.54, -4.92, 28.2], [-7.83, -7.16, 26.79], [-6.46, -9.27, 39.39], [-3.91, -0.58, 37.92], [-9.06, -9.28, 35.62], [-6.51, -0.58, 34.16], [-3.95, -0.58, 31.95], [-9.09, -9.28, 30.48], [-6.43, -9.26, 28.29], [-4.01, -0.43, 26.87]], "relaxed_positions_A": [[-5.77, -3.1, 7.29], [-7.69, -4.23, 6.69], [-7.69, -5.43, 8.74], [-5.77, -1.36, 8.83], [-5.76, -2.73, 10.76], [-7.69, -4.1, 10.72], [-7.69, -5.43, 12.66], [-5.76, -1.36, 12.66], [-5.76, -2.72, 14.58], [-7.69, -4.08, 14.58], [-7.69, -5.43, 16.5], [-5.76, -1.36, 16.5], [-5.76, -2.72, 18.42], [-7.69, -4.08, 18.42], [-7.69, -5.46, 20.3], [-5.76, -1.36, 20.34], [-5.78, -2.7, 22.28], [-7.69, -4.06, 22.19], [-7.69, -5.75, 23.74], [-5.82, -1.54, 24.31], [-1.93, -3.1, 7.29], [-3.85, -4.23, 6.69], [-3.84, -5.43, 8.74], [-1.92, -1.36, 8.83], [-1.92, -2.73, 10.76], [-3.84, -4.1, 10.72], [-3.84, -5.43, 12.66], [-1.92, -1.36, 12.66], [-1.92, -2.72, 14.58], [-3.84, -4.08, 14.58], [-3.84, -5.43, 16.5], [-1.92, -1.36, 16.5], [-1.92, -2.72, 18.42], [-3.84, -4.08, 18.42], [-3.85, -5.43, 20.36], [-1.93, -1.36, 20.35], [-1.92, -2.7, 22.3], [-3.85, -4.05, 22.28], [-3.87, -5.61, 24.03], [-1.89, -1.49, 24.31], [-5.77, -8.53, 7.29], [-7.69, -9.67, 6.69], [-7.69, -10.87, 8.74], [-5.77, -6.79, 8.83], [-5.76, -8.17, 10.76], [-7.69, -9.53, 10.72], [-3.84, 0.0, 12.66], [-5.76, -6.79, 12.66], [-5.76, -8.15, 14.58], [-7.69, -9.51, 14.58], [-3.84, 0.0, 16.5], [-5.76, -6.79, 16.5], [-5.76, -8.15, 18.42], [-7.69, -9.51, 18.42], [-7.69, -10.86, 20.35], [-5.76, -6.81, 20.36], [-5.78, -8.16, 22.32], [-7.7, -9.52, 22.31], [-3.87, -0.31, 24.0], [-5.78, -6.92, 24.33], [-9.61, -8.53, 7.29], [-3.85, -9.67, 6.69], [-3.84, -10.87, 8.74], [-9.61, -6.79, 8.83], [-9.61, -8.17, 10.76], [-3.84, -9.53, 10.72], [0.0, 0.0, 12.66], [-9.61, -6.79, 12.66], [-9.61, -8.15, 14.58], [-3.84, -9.51, 14.58], [0.0, 0.0, 16.5], [-9.61, -6.79, 16.5], [-9.61, -8.15, 18.42], [-3.84, -9.51, 18.42], [-7.69, -0.01, 20.33], [-9.61, -6.8, 20.34], [-9.6, -8.14, 22.29], [-3.84, -9.49, 22.25], [-7.69, -0.18, 23.97], [-9.62, -6.9, 24.28], [-6.47, -0.58, 39.4], [-7.76, -2.76, 37.93], [-1.39, -0.59, 35.64], [-2.68, -2.76, 34.18], [-7.8, -2.76, 31.96], [-1.41, -0.57, 30.47], [-6.61, -0.61, 28.19], [-7.83, -2.81, 26.61], [-2.62, -2.76, 39.4], [-3.92, -4.93, 37.93], [-5.23, -2.76, 35.64], [-6.52, -4.93, 34.18], [-3.96, -4.93, 31.96], [-5.25, -2.78, 30.47], [-2.64, -2.71, 28.2], [-3.98, -4.88, 26.78], [-2.62, -7.11, 39.4], [-3.92, -9.28, 37.93], [-5.23, -7.11, 35.64], [-6.52, -9.28, 34.18], [-3.96, -9.28, 31.96], [-5.23, -7.09, 30.47], [-2.72, -7.13, 28.18], [-3.99, -9.33, 26.63], [-6.47, -4.93, 39.4], [-7.76, -7.1, 37.93], [-9.07, -4.93, 35.64], [-2.68, -7.11, 34.18], [-7.8, -7.11, 31.96], [-9.09, -4.94, 30.47], [-6.53, -4.93, 28.24], [-7.79, -7.18, 26.8], [-6.47, -9.28, 39.4], [-3.92, -0.58, 37.93], [-9.07, -9.28, 35.64], [-6.52, -0.58, 34.18], [-3.96, -0.58, 31.96], [-9.09, -9.29, 30.48], [-6.42, -9.26, 28.33], [-3.99, -0.44, 26.89]], "largest_force_eV_per_A": 0.018}, "notes_on_the_results": {"warnings": ["Sb has few states at its Fermi level, which its faces, strain or doping can therefore move, and it's calculated without spin–orbit coupling."]}, "run_times": ["structure search with the learned potential PET-MAD and D3 (120 atoms): 186 s on 16 vCPUs (AMD EPYC).", "r²SCAN+rVV10 potentials and edges of a bulk crystal in our DFT code (2 atoms): 3 s on 16 vCPUs (AMD EPYC).", "HSE06 band edges of a bulk crystal in our DFT code (2 atoms): 8 s on 16 vCPUs (Intel Xeon).", "r²SCAN+rVV10 relaxation of a slab in our DFT code, 3 runs (40 to 120 atoms): 31 to 119 s each on 16 vCPUs (AMD EPYC, Intel Xeon).", "r²SCAN+rVV10 single point of a slab in our DFT code, 2 runs (80 to 120 atoms): 88 to 576 s each on 60 vCPUs (AMD EPYC, Intel Xeon).", "r²SCAN+rVV10 single point of a slab in our DFT code (40 atoms): 121 s on 16 vCPUs (AMD EPYC)."]}